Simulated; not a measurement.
{"subject": "Diffusion of the Ti vacancy along the (101) twin boundary of TiSi2 (C54)", "series": ["Vacancies, alone or with a guest, diffusing along the (101) twin boundary of TiSi2 (C54), in which the moving element changes", "Diffusion of the Ti vacancy along grain boundaries of TiSi2 (C54), in which the boundary changes"], "method": "Plane-wave PAW r²SCAN, at a cutoff of 360 eV, with no spin–orbit coupling, zero-point energy, tunnelling or entropy. The periodic cell has 168 sites and one defect, 9.6 Å from its images. Its size is fixed, as are the atoms at its second boundary, 14.5 Å away. The perfect crystal's cell has 96 sites, and meshes that are about as dense. A learned potential proposed the defect's forms and the hops between them, some of several atoms at once, within about 4.5 Å of the boundary. An optimiser of ours then relaxed on r²SCAN's forces the forms that might be lowest, and the forms and saddles of the lowest routes, aiming at 0.03 eV/Å, on 6 k-points and with a Gaussian smearing of 0.25 eV. Those runs had no spin. Hops in which atoms pass from site to site in a ring round the cell, or that take an antisite about half its width from the rest of the defect, were left out. Each relaxed hop was traced from end to end, in steps that move no atom by more than about 1 Å, so a short one may have no points but its ends and its top. No frequencies were calculated. Each energy is a single point on 24 k-points, with a search for lower electronic states, extrapolated from a smearing of 0.15 eV. There the program solves a few k-points and interpolates to the rest, and the search's trials take a coarser mesh. The other methods are such single points on r²SCAN's deciding structures, on 24 k-points, scaled to their own volume of TiSi2: PBEsol (330 eV, lengths × 0.996) and RPBE (330 eV, lengths × 1.0114). Lengths, charges and moments are r²SCAN's. A route is a chain of hops that carries the defect on without end, at least partly along the named direction, and its migration barrier is its highest point over that defect's lowest form. Either element could hop into the vacancy, making antisites near it (up to three in the search's starts), so the defect is any such group that lacks one Ti atom, and it travels whole. Routes that need a second vacancy are left out. The clean boundary has the crystal's composition, and a strongly bound defect may mean that a real one doesn't. Each migration barrier counts from the lowest state in its own cell, so where the boundary binds the mover it can have a higher one than the crystal and still carry more.", "known_errors": "In random cases without a gap, a second search, twice as hard and on another potential, changed the easiest direction's value by 0.03 eV on average (2% of the mean value), and by over 0.1 eV in 4 of 32, and the other direction's by 0.02 eV on average (1% of the mean value), and by over 0.1 eV in 3 of 32. In tests, mostly of metals' grain boundaries, a new search in a cell of about twice the area changed the easiest direction's value by 0.15 eV on average (8% of the mean value), and by over 0.1 eV in 7 of 12, and the other direction's by 0.13 eV on average (6% of the mean value), and by over 0.1 eV in 3 of 11. One ordered boundary or interface at 0 K isn't a real one, which is more disordered and has many routes. ", "lab_check": "Too few measurements could be compared to pass or fail our migration barriers in conducting compounds. The mean error of r²SCAN was 1.56 eV for 3 loosely measured activation energies of guests in films of TiN (205% of their size, with all of ours too high). Such measurements disagree widely, and a film may have open gaps between its grains.", "clean_boundary": {"method": "r²SCAN", "crystal": "C54", "disorientation_deg": 58.59, "energy_J_m2": 0.306, "excess_volume_A": -0.12, "work_of_separation_J_m2": 3.55, "roomiest_hole_radius_A": 1.76, "roomiest_hole_radius_in_the_bulk_A": 1.74, "repeat_in_coincidence_cells": 1, "found_by": "A search of 928 trials on interatomic potentials, ranked by the learned PET-MAD, varied the grains' slide, the boundary's number of atoms and its repeat, at the crystal's composition. r²SCAN relaxed the lowest candidates, and this is the lowest of those that ended soundly, or the simplest that ties with it."}, "in_the_perfect_crystal": [{"defect": "the Ti vacancy", "searched": {"PET-MAD": {"starts": 228, "forms": 192, "paths": 189}, "r²SCAN": {"forms": 6, "paths": 1, "further_tops_looked_at": 2}}, "forms": [{"form": "A", "emptiest_Ti_site_before_it_was_emptied": {"neighbours_A": {"Si": [2.55, 2.55, 2.55, 2.55, 2.74, 2.74, 2.74, 2.74, 2.78, 2.78], "Ti": [3.19, 3.19, 3.19, 3.19]}, "next_atom_beyond_those_A": 4.18, "Voronoi_volume_A3": 14.0}, "nearest_atom_to_that_site_now_A": 2.42, "over_the_lowest_form_eV": {"r²SCAN": 0.0}}, {"form": "B", "antisites": ["Si on Ti, 2.5 Å from the empty site"], "element_of_the_empty_site": "Si", "emptiest_Si_site_before_it_was_emptied": {"neighbours_A": {"Si": [2.52, 2.52, 2.67, 2.79, 2.79, 3.19, 3.19, 3.19, 3.19], "Ti": [2.55, 2.55, 2.74, 2.74, 2.78]}, "next_atom_beyond_those_A": 4.18, "Voronoi_volume_A3": 13.9}, "nearest_atom_to_that_site_now_A": 2.52, "over_the_lowest_form_eV": {"r²SCAN": 1.98}}, {"form": "C", "antisites": ["Si on Ti, 2.7 Å from the empty site"], "element_of_the_empty_site": "Si", "emptiest_Si_site_before_it_was_emptied": {"neighbours_A": {"Si": [2.52, 2.52, 2.67, 2.79, 2.79, 3.19, 3.19, 3.19, 3.19], "Ti": [2.55, 2.55, 2.74, 2.74, 2.78]}, "next_atom_beyond_those_A": 4.18, "Voronoi_volume_A3": 13.9}, "nearest_atom_to_that_site_now_A": 2.48, "over_the_lowest_form_eV": {"r²SCAN": 2.3}}, {"form": "D", "antisites": ["Si on Ti, 2.8 Å from the empty site"], "element_of_the_empty_site": "Si", "emptiest_Si_site_before_it_was_emptied": {"neighbours_A": {"Si": [2.52, 2.52, 2.67, 2.79, 2.79, 3.19, 3.19, 3.19, 3.19], "Ti": [2.55, 2.55, 2.74, 2.74, 2.78]}, "next_atom_beyond_those_A": 4.18, "Voronoi_volume_A3": 13.9}, "nearest_atom_to_that_site_now_A": 2.48, "over_the_lowest_form_eV": {"r²SCAN": 2.45}}, {"form": "E", "antisites": ["Si on Ti, 2.5 Å from the empty site"], "atoms_between_sites": ["Si"], "element_of_the_empty_site": "Si", "emptiest_Si_site_before_it_was_emptied": {"neighbours_A": {"Si": [2.52, 2.52, 2.67, 2.79, 2.79, 3.19, 3.19, 3.19, 3.19], "Ti": [2.55, 2.55, 2.74, 2.74, 2.78]}, "next_atom_beyond_those_A": 4.18, "Voronoi_volume_A3": 13.9}, "nearest_atom_to_that_site_now_A": 1.44, "host_atoms_well_off_their_sites": 1, "over_the_lowest_form_eV": {"r²SCAN": 2.48}}, {"form": "F", "antisites": ["Si on Ti, 4.2 Å from the empty site"], "element_of_the_empty_site": "Si", "emptiest_Si_site_before_it_was_emptied": {"neighbours_A": {"Si": [2.52, 2.52, 2.67, 2.79, 2.79, 3.19, 3.19, 3.19, 3.19], "Ti": [2.55, 2.55, 2.74, 2.74, 2.78]}, "next_atom_beyond_those_A": 4.18, "Voronoi_volume_A3": 13.9}, "nearest_atom_to_that_site_now_A": 2.41, "over_the_lowest_form_eV": {"r²SCAN": 2.76}}], "main_hops": [{"hop": 1, "between_forms": ["A", "A"], "atoms_that_move_A": [["Ti", 3.28]], "Ti_at_the_top": {"neighbours_A": {"Si": [2.4, 2.4, 2.46, 2.46]}, "next_atom_beyond_those_A": 3.06, "Voronoi_volume_A3": 18.0, "Bader_charge_e": 1.21}, "top_over_its_two_ends_eV": {"r²SCAN": [3.84, 3.84]}, "top_over_the_lowest_form_eV": {"r²SCAN": 3.84}}], "lowest_route_in_any_direction": {"hops_in_a_repeat": 2, "repeat_A": 5.92, "highest_hop": 1, "migration_barrier_eV": {"r²SCAN": 3.84, "PBEsol": 3.84, "RPBE": 3.57}}}], "at_the_boundary": [{"defect": "the Ti vacancy", "searched": {"PET-MAD": {"starts": 785, "forms": 267, "paths": 490}, "r²SCAN": {"forms": 17, "paths": 13, "further_tops_looked_at": 8}}, "forms": [{"form": "A", "emptiest_Ti_site_before_it_was_emptied": {"height_A": 1.98, "neighbours_A": {"Si": [2.55, 2.55, 2.56, 2.57, 2.62, 2.72, 2.76, 2.79, 2.79, 2.8], "Ti": [3.14, 3.18, 3.18, 3.25]}, "next_atom_beyond_those_A": 3.96, "Voronoi_volume_A3": 14.1}, "nearest_atom_to_that_site_now_A": 2.37, "over_the_lowest_form_eV": {"r²SCAN": 0.0}}, {"form": "B", "emptiest_Ti_site_before_it_was_emptied": {"height_A": 0.0, "neighbours_A": {"Si": [2.52, 2.53, 2.53, 2.53, 2.66, 2.71, 2.71, 2.71, 2.71, 2.71], "Ti": [3.14, 3.14, 3.17, 3.17]}, "next_atom_beyond_those_A": 4.13, "Voronoi_volume_A3": 13.5}, "nearest_atom_to_that_site_now_A": 2.38, "over_the_lowest_form_eV": {"r²SCAN": 0.26}}, {"form": "C", "emptiest_Ti_site_before_it_was_emptied": {"height_A": 4.13, "neighbours_A": {"Si": [2.53, 2.54, 2.55, 2.55, 2.72, 2.73, 2.73, 2.73, 2.78, 2.79], "Ti": [3.16, 3.19, 3.19, 3.25]}, "next_atom_beyond_those_A": 4.16, "Voronoi_volume_A3": 14.0}, "nearest_atom_to_that_site_now_A": 2.41, "over_the_lowest_form_eV": {"r²SCAN": 0.49}}, {"form": "D", "antisites": ["Si on Ti, 2.7 Å from the empty site"], "element_of_the_empty_site": "Si", "emptiest_Si_site_before_it_was_emptied": {"height_A": 0.0, "neighbours_A": {"Ti": [2.55, 2.55, 2.62, 2.62, 2.71], "Si": [2.57, 2.57, 2.64, 2.64, 2.87, 3.04]}, "next_atom_beyond_those_A": 3.32, "Voronoi_volume_A3": 13.6}, "nearest_atom_to_that_site_now_A": 2.45, "over_the_lowest_form_eV": {"r²SCAN": 1.46}}, {"form": "E", "antisites": ["Si on Ti, 2.6 Å from the empty site"], "element_of_the_empty_site": "Si", "emptiest_Si_site_before_it_was_emptied": {"height_A": 0.0, "neighbours_A": {"Ti": [2.55, 2.55, 2.62, 2.62, 2.71], "Si": [2.57, 2.57, 2.64, 2.64, 2.87, 3.04]}, "next_atom_beyond_those_A": 3.32, "Voronoi_volume_A3": 13.6}, "nearest_atom_to_that_site_now_A": 2.45, "over_the_lowest_form_eV": {"r²SCAN": 1.51}}, {"form": "F", "atoms_between_sites": ["Si"], "element_of_the_empty_site": "Si", "emptiest_Si_site_before_it_was_emptied": {"height_A": 2.04, "neighbours_A": {"Si": [2.5, 2.53, 2.64, 2.64, 2.79], "Ti": [2.55, 2.56, 2.71, 2.73, 2.79]}, "next_atom_beyond_those_A": 3.17, "Voronoi_volume_A3": 13.7}, "nearest_atom_to_that_site_now_A": 2.1, "over_the_lowest_form_eV": {"r²SCAN": 1.56}}, {"form": "G", "antisites": ["Si on Ti, 2.8 Å from the empty site"], "element_of_the_empty_site": "Si", "emptiest_Si_site_before_it_was_emptied": {"height_A": 2.04, "neighbours_A": {"Si": [2.5, 2.53, 2.64, 2.64, 2.79], "Ti": [2.55, 2.56, 2.71, 2.73, 2.79]}, "next_atom_beyond_those_A": 3.17, "Voronoi_volume_A3": 13.7}, "nearest_atom_to_that_site_now_A": 2.22, "over_the_lowest_form_eV": {"r²SCAN": 2.07}}, {"form": "H", "antisites": ["Si on Ti, 3.2 Å from the empty site", "Ti on Si, 2.6 Å from the empty site"], "element_of_the_empty_site": "Ti", "emptiest_Ti_site_before_it_was_emptied": {"height_A": 1.98, "neighbours_A": {"Si": [2.55, 2.55, 2.56, 2.57, 2.62, 2.72, 2.76, 2.79, 2.79, 2.8], "Ti": [3.14, 3.18, 3.18, 3.25]}, "next_atom_beyond_those_A": 3.96, "Voronoi_volume_A3": 14.1}, "nearest_atom_to_that_site_now_A": 2.25, "over_the_lowest_form_eV": {"r²SCAN": 2.31}}, {"form": "I", "antisites": ["Ti on Si, 2.8 Å from the empty site"], "atoms_between_sites": ["Si"], "element_of_the_empty_site": "Ti", "emptiest_Ti_site_before_it_was_emptied": {"height_A": 1.98, "neighbours_A": {"Si": [2.55, 2.55, 2.56, 2.57, 2.62, 2.72, 2.76, 2.79, 2.79, 2.8], "Ti": [3.14, 3.18, 3.18, 3.25]}, "next_atom_beyond_those_A": 3.96, "Voronoi_volume_A3": 14.1}, "nearest_atom_to_that_site_now_A": 2.18, "over_the_lowest_form_eV": {"r²SCAN": 2.32}}, {"form": "J", "antisites": ["Si on Ti, 3.2 Å from the empty site", "Ti on Si, 2.8 Å from the empty site"], "element_of_the_empty_site": "Ti", "emptiest_Ti_site_before_it_was_emptied": {"height_A": 1.98, "neighbours_A": {"Si": [2.55, 2.55, 2.56, 2.57, 2.62, 2.72, 2.76, 2.79, 2.79, 2.8], "Ti": [3.14, 3.18, 3.18, 3.25]}, "next_atom_beyond_those_A": 3.96, "Voronoi_volume_A3": 14.1}, "nearest_atom_to_that_site_now_A": 2.28, "over_the_lowest_form_eV": {"r²SCAN": 2.34}}, {"form": "K", "antisites": ["Si on Ti, 2.6 Å from the empty site", "Si on Ti, 2.8 Å from the empty site", "Ti on Si, 4.3 Å from the empty site"], "element_of_the_empty_site": "Si", "emptiest_Si_site_before_it_was_emptied": {"height_A": 2.04, "neighbours_A": {"Si": [2.5, 2.53, 2.64, 2.64, 2.79], "Ti": [2.55, 2.56, 2.71, 2.73, 2.79]}, "next_atom_beyond_those_A": 3.17, "Voronoi_volume_A3": 13.7}, "nearest_atom_to_that_site_now_A": 2.08, "over_the_lowest_form_eV": {"r²SCAN": 3.04}}], "main_hops": [{"hop": 1, "between_forms": ["A", "I"], "atoms_that_move_A": [["Si", 2.35], ["Ti", 2.22]], "Si_at_the_top": {"height_A": 2.24, "neighbours_A": {"Si": [2.42, 2.5, 2.55, 2.56, 2.59], "Ti": [2.61, 2.62]}, "next_atom_beyond_those_A": 2.91, "Voronoi_volume_A3": 14.8, "Bader_charge_e": -0.37}, "top_over_its_two_ends_eV": {"r²SCAN": [2.94, 0.61]}, "top_over_the_lowest_form_eV": {"r²SCAN": 2.94}}, {"hop": 2, "between_forms": ["H", "G"], "atoms_that_move_A": [["Ti", 2.23]], "Ti_at_the_top": {"height_A": 1.91, "neighbours_A": {"Si": [2.49, 2.54, 2.59, 2.7, 2.71, 2.9], "Ti": [2.99]}, "next_atom_beyond_those_A": 3.17, "Voronoi_volume_A3": 17.8, "Bader_charge_e": 1.25}, "top_over_its_two_ends_eV": {"r²SCAN": [0.74, 0.99]}, "top_over_the_lowest_form_eV": {"r²SCAN": 3.06}}, {"hop": 3, "between_forms": ["K", "J"], "atoms_that_move_A": [["Si", 1.96]], "Si_at_the_top": {"height_A": 2.17, "neighbours_A": {"Si": [2.38, 2.44, 2.55, 2.71], "Ti": [2.66, 2.8]}, "next_atom_beyond_those_A": 3.11, "Voronoi_volume_A3": 17.1, "Bader_charge_e": -0.27}, "top_over_its_two_ends_eV": {"r²SCAN": [0.06, 0.76]}, "top_over_the_lowest_form_eV": {"r²SCAN": 3.1}}, {"hop": 4, "between_forms": ["K", "H"], "atoms_that_move_A": [["Si", 2.84]], "Si_at_the_top": {"height_A": 2.15, "neighbours_A": {"Si": [2.42, 2.44, 2.49, 2.51, 2.59], "Ti": [2.52, 2.58]}, "next_atom_beyond_those_A": 3.02, "Voronoi_volume_A3": 15.4, "Bader_charge_e": -0.28}, "top_over_its_two_ends_eV": {"r²SCAN": [0.2, 0.93]}, "top_over_the_lowest_form_eV": {"r²SCAN": 3.24}}, {"hop": 5, "between_forms": ["A", "A"], "atoms_that_move_A": [["Ti", 3.25]], "Ti_at_the_top": {"height_A": 1.99, "neighbours_A": {"Si": [2.39, 2.41, 2.44, 2.46]}, "next_atom_beyond_those_A": 2.78, "Voronoi_volume_A3": 17.4, "Bader_charge_e": 1.19}, "top_over_its_two_ends_eV": {"r²SCAN": [3.7, 3.7]}, "top_over_the_lowest_form_eV": {"r²SCAN": 3.7}}, {"hop": 6, "between_forms": ["A", "C"], "atoms_that_move_A": [["Ti", 3.32]], "Ti_at_the_top": {"height_A": 3.09, "neighbours_A": {"Si": [2.38, 2.4, 2.44, 2.45]}, "next_atom_beyond_those_A": 2.96, "Voronoi_volume_A3": 17.5, "Bader_charge_e": 1.2}, "top_over_its_two_ends_eV": {"r²SCAN": [3.99, 3.5]}, "top_over_the_lowest_form_eV": {"r²SCAN": 3.99}}, {"hop": 7, "between_forms": ["C", "C"], "atoms_that_move_A": [["Ti", 3.26]], "Ti_at_the_top": {"height_A": 4.18, "neighbours_A": {"Si": [2.37, 2.4, 2.44, 2.47]}, "next_atom_beyond_those_A": 2.97, "Voronoi_volume_A3": 17.9, "Bader_charge_e": 1.2}, "top_over_its_two_ends_eV": {"r²SCAN": [3.99, 3.99]}, "top_over_the_lowest_form_eV": {"r²SCAN": 4.48}}], "lowest_route_along_[010]": {"hops_in_a_repeat": 4, "repeat_A": {"[010]": 8.23, "[-101]": 4.89}, "highest_hop": 7, "migration_barrier_eV": {"r²SCAN": 4.48, "PBEsol": 4.42, "RPBE": 4.12}}, "lowest_route_along_[-101]": {"hops_in_a_repeat": 12, "repeat_A": {"[010]": 0.0, "[-101]": 4.89}, "highest_hop": 4, "migration_barrier_eV": {"r²SCAN": 3.24, "PBEsol": 3.2, "RPBE": 2.95}}}], "result": {"in the perfect crystal": {"migration_barrier_eV": {"r²SCAN": 3.84, "PBEsol": 3.84, "RPBE": 3.57}}, "along [010]": {"migration_barrier_eV": {"r²SCAN": 4.48, "PBEsol": 4.42, "RPBE": 4.12}}, "along [-101]": {"migration_barrier_eV": {"r²SCAN": 3.24, "PBEsol": 3.2, "RPBE": 2.95}}, "segregation_energy_eV_negative_if_bound": {"r²SCAN": -0.62, "PBEsol": -0.58, "RPBE": -0.55}, "easiest_top_over_the_lowest_state_in_the_perfect_crystal_eV": {"r²SCAN": 2.62, "PBEsol": 2.62, "RPBE": 2.4}, "easiest_direction_less_the_perfect_crystal_eV": {"r²SCAN": -0.6, "PBEsol": -0.64, "RPBE": -0.62}, "agreement": "The methods agree on the sign. In r²SCAN, PBEsol and RPBE the migration barrier is lower along the boundary. They span 0.04 eV, or 6% of the largest.", "with_the_segregation_energy_counted": {"about": "That difference plus the segregation energy is the change in the activation energy of the flux that this defect carries, while it's dilute and in equilibrium with the perfect crystal. A strongly bound one soon fills its sites, and then gains less. Another defect may carry more.", "easiest_direction_less_the_perfect_crystal_eV": {"r²SCAN": -1.22, "PBEsol": -1.22, "RPBE": -1.17}, "agreement": "The methods agree on the sign. In r²SCAN, PBEsol and RPBE that flux has a lower activation energy along the boundary. They span 0.05 eV, or 4% of the largest."}, "log10_rates": {"about": "The common logarithm of (kT/h) exp(−E/kT), per second, with that migration barrier as E. The prefactor is assumed, and entropies and correlation are left out, so it may be off by a few powers of ten. It's for a defect that is already there.", "at_100_C": {"easiest direction": {"r²SCAN": -30.9, "PBEsol": -30.3, "RPBE": -27.0, "spread": 3.9}, "perfect crystal": {"r²SCAN": -39.0, "PBEsol": -39.0, "RPBE": -35.3, "spread": 3.7}}, "at_400_C": {"easiest direction": {"r²SCAN": -11.1, "PBEsol": -10.8, "RPBE": -8.9, "spread": 2.2}, "perfect crystal": {"r²SCAN": -15.6, "PBEsol": -15.6, "RPBE": -13.6, "spread": 2.0}}}}, "structures": {"of": "the Ti vacancy, at the boundary, relaxed in r²SCAN", "cell_A": [[8.228, 4.885, 0.0], [-8.228, 4.885, 0.0], [0.0, 0.0, 28.9399]], "boundary_at_z_A": 14.47, "symbols": "Si Si Si Si Si Si Si Si Ti Ti Ti Ti Ti Ti Ti Ti Ti Ti Ti Ti Si Si Si Si Si Si Si Si Si Si Si Si Si Si Si Si Si Si Si Si Si Si Si Si Si Si Si Si Si Si Si Si Si Si Si Si Si Si Si Si Si Si Si Si Si Si Si Si Si Si Si Si Si Si Si Si Si Si Si Si Si Si Si Si Si Si Si Si Si Si Si Si Si Si Si Si Si Si Si Si Si Si Si Si Si Si Si Si Si Si Si Si Si Si Si Si Si Si Si Si Si Si Si Si Ti Ti Ti Ti Ti Ti Ti Ti Ti Ti Ti Ti Ti Ti Ti Ti Ti Ti Ti Ti Ti Ti Ti Ti Ti Ti Ti Ti Ti Ti Ti Ti Ti Ti Ti Ti Ti Ti Ti Ti Ti Ti Ti", "lowest_form_A": [[2.46, 2.66, 0.0], [7.82, 2.87, 0.0], [4.52, 0.43, 0.0], [1.66, 0.22, 0.0], [2.46, 7.55, 0.0], [7.82, 7.75, 0.0], [4.52, 5.31, 0.0], [1.66, 5.1, 0.0], [5.16, 2.87, 0.0], [7.18, 0.42, 0.0], [1.04, 1.7, 1.98], [3.08, 4.14, 1.98], [1.04, 1.7, 26.96], [3.08, 4.14, 26.96], [5.16, 7.75, 0.0], [7.18, 5.31, 0.0], [1.04, 6.58, 1.98], [3.08, 9.02, 1.98], [1.04, 6.58, 26.96], [3.08, 9.02, 26.96], [0.29, 4.13, 2.04], [3.82, 1.69, 2.04], [5.87, 4.15, 2.07], [6.47, 1.7, 2.07], [1.76, 2.95, 4.1], [2.36, 0.51, 4.1], [4.42, 2.98, 4.14], [7.92, 0.54, 4.13], [0.31, 1.8, 6.21], [3.8, 4.24, 6.21], [6.48, 4.26, 6.21], [5.87, 1.82, 6.22], [2.36, 3.06, 8.27], [1.75, 0.62, 8.28], [7.92, 3.08, 8.27], [4.43, 0.64, 8.29], [0.28, 4.33, 10.37], [3.83, 1.91, 10.36], [6.55, 1.97, 10.49], [5.85, 4.37, 10.4], [2.32, 0.73, 12.4], [1.76, 3.18, 12.4], [7.84, 0.89, 12.41], [4.4, 3.2, 12.45], [5.84, 2.23, 14.41], [0.42, 2.04, 14.43], [3.68, 4.46, 14.46], [6.59, 4.54, 14.34], [7.94, 0.78, 16.51], [4.41, 3.2, 16.48], [2.36, 0.75, 16.54], [1.75, 3.19, 16.52], [6.47, 1.94, 18.55], [5.87, 4.39, 18.55], [3.81, 1.91, 18.58], [0.3, 4.36, 18.59], [7.92, 3.09, 20.66], [4.42, 0.65, 20.66], [1.75, 0.63, 20.67], [2.36, 3.08, 20.67], [5.86, 1.82, 22.73], [6.48, 4.27, 22.73], [3.8, 4.25, 22.73], [0.31, 1.81, 22.73], [7.92, 0.54, 24.8], [4.42, 2.98, 24.8], [1.76, 2.96, 24.84], [2.36, 0.51, 24.84], [5.87, 4.15, 26.87], [6.47, 1.71, 26.87], [0.29, 4.14, 26.9], [3.82, 1.69, 26.9], [0.29, 9.02, 2.04], [3.82, 6.58, 2.04], [5.87, 9.03, 2.07], [6.47, 6.59, 2.07], [1.76, 7.83, 4.1], [2.36, 5.39, 4.1], [4.42, 7.87, 4.14], [7.92, 5.42, 4.14], [0.31, 6.68, 6.2], [3.81, 9.13, 6.21], [6.48, 9.14, 6.22], [5.86, 6.7, 6.22], [2.36, 7.95, 8.27], [1.74, 5.5, 8.26], [7.92, 7.97, 8.28], [4.43, 5.52, 8.29], [0.3, 9.2, 10.34], [3.8, 6.79, 10.35], [6.45, 6.82, 10.39], [5.88, 9.28, 10.38], [2.32, 5.63, 12.41], [1.72, 8.06, 12.41], [7.84, 5.53, 12.49], [4.37, 8.09, 12.44], [5.79, 7.12, 14.46], [0.39, 6.94, 14.47], [3.7, 9.34, 14.47], [6.56, 9.58, 14.44], [7.92, 5.65, 16.47], [4.41, 8.09, 16.5], [2.35, 5.63, 16.53], [1.76, 8.08, 16.54], [6.47, 6.82, 18.55], [5.87, 9.27, 18.55], [3.81, 6.79, 18.58], [0.3, 9.24, 18.59], [7.92, 7.98, 20.66], [4.42, 5.53, 20.66], [1.75, 5.52, 20.67], [2.36, 7.96, 20.67], [5.86, 6.71, 22.73], [6.48, 9.15, 22.73], [3.8, 9.14, 22.73], [0.31, 6.69, 22.73], [7.92, 5.43, 24.81], [4.42, 7.87, 24.81], [1.76, 7.84, 24.84], [2.36, 5.4, 24.84], [5.87, 9.03, 26.87], [6.47, 6.59, 26.87], [0.29, 9.02, 26.9], [3.82, 6.58, 26.9], [5.15, 0.54, 4.14], [7.2, 2.98, 4.13], [3.08, 1.8, 6.18], [1.03, 4.23, 6.18], [5.16, 3.08, 8.32], [7.19, 0.65, 8.31], [3.06, 4.35, 10.35], [1.0, 1.88, 10.36], [5.11, 0.74, 12.49], [3.06, 2.01, 14.46], [1.01, 4.5, 14.46], [7.18, 3.21, 16.42], [5.15, 0.76, 16.43], [3.08, 4.36, 18.59], [1.02, 1.92, 18.59], [5.14, 3.09, 20.64], [7.2, 0.65, 20.64], [1.03, 4.25, 22.76], [3.08, 1.8, 22.76], [5.15, 0.54, 24.8], [7.2, 2.98, 24.8], [5.15, 5.42, 4.14], [7.2, 7.86, 4.14], [3.09, 6.68, 6.18], [1.03, 9.12, 6.18], [5.14, 7.97, 8.3], [7.2, 5.52, 8.31], [3.09, 9.24, 10.35], [1.05, 6.77, 10.32], [7.2, 8.09, 12.5], [5.12, 5.65, 12.52], [3.07, 6.9, 14.46], [1.06, 9.37, 14.49], [7.19, 8.1, 16.42], [5.15, 5.64, 16.42], [3.09, 9.24, 18.59], [1.03, 6.8, 18.6], [5.14, 7.98, 20.64], [7.2, 5.54, 20.64], [1.03, 9.13, 22.76], [3.08, 6.69, 22.76], [5.14, 5.42, 24.8], [7.2, 7.87, 24.8]], "top_of_the_easiest_route_A": [[2.46, 2.66, 0.0], [7.82, 2.87, 0.0], [4.52, 0.43, 0.0], [1.66, 0.22, 0.0], [2.46, 7.55, 0.0], [7.82, 7.75, 0.0], [4.52, 5.31, 0.0], [1.66, 5.1, 0.0], [5.16, 2.87, 0.0], [7.18, 0.42, 0.0], [1.04, 1.7, 1.98], [3.08, 4.14, 1.98], [1.04, 1.7, 26.96], [3.08, 4.14, 26.96], [5.16, 7.75, 0.0], [7.18, 5.31, 0.0], [1.04, 6.58, 1.98], [3.08, 9.02, 1.98], [1.04, 6.58, 26.96], [3.08, 9.02, 26.96], [0.29, 4.14, 2.04], [3.82, 1.69, 2.03], [5.88, 4.15, 2.06], [6.47, 1.71, 2.07], [1.77, 2.96, 4.09], [2.36, 0.51, 4.09], [4.43, 2.99, 4.11], [7.92, 0.55, 4.13], [0.33, 1.81, 6.17], [3.81, 4.25, 6.16], [6.48, 4.28, 6.2], [5.87, 1.84, 6.22], [2.38, 3.07, 8.22], [1.79, 0.64, 8.23], [7.92, 3.1, 8.29], [4.42, 0.68, 8.32], [0.3, 4.35, 10.34], [3.79, 1.92, 10.47], [6.47, 1.94, 10.56], [5.65, 4.79, 10.2], [2.32, 0.73, 12.41], [1.91, 3.13, 12.4], [7.98, 0.75, 12.43], [7.74, 3.4, 12.3], [5.74, 2.26, 14.44], [0.41, 1.97, 14.41], [3.79, 4.44, 14.48], [6.52, 4.57, 14.4], [7.91, 0.74, 16.57], [4.39, 3.19, 16.54], [2.34, 0.72, 16.54], [1.73, 3.14, 16.52], [6.46, 1.92, 18.59], [5.86, 4.35, 18.59], [3.79, 1.89, 18.6], [0.3, 4.32, 18.61], [7.9, 3.07, 20.68], [4.42, 0.63, 20.68], [1.74, 0.62, 20.69], [2.35, 3.06, 20.69], [5.86, 1.81, 22.74], [6.47, 4.25, 22.74], [3.79, 4.24, 22.75], [0.31, 1.8, 22.75], [7.92, 0.54, 24.82], [4.42, 2.98, 24.81], [1.76, 2.95, 24.85], [2.35, 0.51, 24.85], [5.87, 4.14, 26.87], [6.47, 1.7, 26.87], [0.29, 4.14, 26.9], [3.82, 1.69, 26.9], [0.29, 9.02, 2.04], [3.83, 6.58, 2.04], [5.87, 9.04, 2.07], [6.47, 6.6, 2.07], [1.76, 7.84, 4.09], [2.35, 5.4, 4.08], [4.42, 7.88, 4.12], [7.92, 5.43, 4.12], [0.3, 6.7, 6.19], [3.83, 9.14, 6.2], [6.48, 9.17, 6.21], [5.88, 6.73, 6.18], [2.37, 7.97, 8.24], [1.74, 5.53, 8.25], [7.96, 8.01, 8.22], [4.39, 5.56, 8.16], [0.45, 9.28, 10.23], [3.79, 6.78, 10.26], [6.69, 7.02, 10.26], [5.84, 9.3, 10.37], [2.42, 5.52, 12.44], [1.98, 8.05, 12.4], [6.03, 5.88, 12.32], [4.47, 7.95, 12.48], [5.77, 7.0, 14.52], [0.32, 6.88, 14.55], [3.67, 9.32, 14.5], [6.6, 9.6, 14.47], [7.91, 5.62, 16.51], [4.4, 8.06, 16.52], [2.33, 5.59, 16.56], [1.74, 8.06, 16.57], [6.46, 6.8, 18.58], [5.85, 9.24, 18.57], [3.8, 6.77, 18.61], [0.29, 9.22, 18.61], [7.9, 7.96, 20.68], [4.42, 5.52, 20.68], [1.74, 5.5, 20.69], [2.35, 7.95, 20.69], [5.86, 6.7, 22.74], [6.47, 9.14, 22.74], [3.79, 9.12, 22.75], [0.31, 6.68, 22.75], [7.92, 5.42, 24.82], [4.42, 7.86, 24.82], [1.76, 7.84, 24.85], [2.35, 5.39, 24.85], [5.87, 9.03, 26.88], [6.47, 6.59, 26.87], [0.29, 9.02, 26.9], [3.82, 6.58, 26.9], [5.15, 0.55, 4.14], [7.2, 2.99, 4.13], [3.1, 1.8, 6.16], [1.04, 4.26, 6.16], [5.17, 3.12, 8.33], [7.18, 0.68, 8.35], [3.02, 4.35, 10.26], [1.08, 1.93, 10.3], [5.09, 0.65, 12.52], [3.08, 2.0, 14.48], [1.04, 4.44, 14.46], [7.17, 3.17, 16.48], [5.13, 0.74, 16.46], [3.07, 4.33, 18.62], [1.01, 1.89, 18.61], [5.13, 3.07, 20.66], [7.19, 0.63, 20.66], [1.02, 4.24, 22.77], [3.08, 1.79, 22.77], [5.14, 0.53, 24.82], [7.2, 2.98, 24.82], [5.15, 5.43, 4.13], [7.2, 7.88, 4.13], [3.08, 6.7, 6.15], [1.04, 9.13, 6.17], [5.16, 8.0, 8.27], [7.2, 5.54, 8.29], [3.14, 9.22, 10.34], [1.06, 6.8, 10.36], [7.22, 8.1, 12.53], [5.03, 3.5, 12.28], [3.02, 6.89, 14.51], [1.02, 9.28, 14.45], [7.18, 8.07, 16.45], [5.13, 5.62, 16.5], [3.08, 9.22, 18.61], [1.01, 6.78, 18.62], [5.13, 7.96, 20.66], [7.19, 5.52, 20.66], [1.02, 9.12, 22.77], [3.08, 6.68, 22.77], [5.14, 5.42, 24.82], [7.2, 7.86, 24.82]]}, "run_times": ["search for forms and paths on the learned potential PET-MAD (167 atoms): 7,355 s on 16 vCPUs (AMD EPYC).", "r²SCAN relaxations of forms, paths and saddles in the DFT code, 38 runs (95 to 167 atoms): 105 to 2,804 s each on 8 vCPUs (AMD EPYC, AMD EPYC 9755, Intel Xeon).", "search for forms and paths on the learned potential PET-MAD, 11 runs (95 to 167 atoms): 3 to 1,506 s each on 8 vCPUs (AMD EPYC, Intel Xeon).", "r²SCAN single point, with a search for lower electronic states, in the DFT code, 18 runs (167 atoms): 385 to 2,099 s each on 16 vCPUs (AMD EPYC, AMD EPYC 9755, Intel Xeon).", "PBEsol stresses of the perfect crystal, for its lattice, in the DFT code (6 atoms): 76 s on 16 vCPUs (AMD EPYC).", "PBEsol single point, with a search for lower electronic states, in the DFT code, 3 runs (167 atoms): 22 to 23 s each on one H100.", "RPBE stresses of the perfect crystal, for its lattice, in the DFT code (6 atoms): 59 s on 16 vCPUs (AMD EPYC).", "RPBE single point, with a search for lower electronic states, in the DFT code, 3 runs (167 atoms): 20 to 22 s each on one H100.", "r²SCAN single point, with a search for lower electronic states, in the DFT code (168 atoms): 27 s on one H200.", "PBEsol single point, with a search for lower electronic states, in the DFT code (168 atoms): 18 s on one H200.", "RPBE single point, with a search for lower electronic states, in the DFT code (168 atoms): 17 s on one H200.", "r²SCAN single point, with a search for lower electronic states, in the DFT code, 8 runs (95 to 96 atoms): 209 to 499 s each on 8 vCPUs (AMD EPYC, Intel Xeon).", "PBEsol single point, with a search for lower electronic states, in the DFT code, 3 runs (95 to 96 atoms): 115 to 444 s each on 8 vCPUs (AMD EPYC, Intel Xeon).", "RPBE single point, with a search for lower electronic states, in the DFT code, 3 runs (95 to 96 atoms): 99 to 141 s each on 8 vCPUs (AMD EPYC, Intel Xeon)."]}